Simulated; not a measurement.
{"material": "I4/mmm Ca₄Bi₂O(001) on Pnma SrIn₂O₄(001)", "family": "junctions of semiconductors and insulators", "design": {"substrate": "SrIn2O4", "film": "Ca4Bi2O", "fit": 1}, "method": "One abrupt interface between two stoichiometric slabs in vacuum, at 0 K, with the film strained to the substrate. Indices are on the axes of each space group's standard setting. Each crystal was relaxed beforehand in r²SCAN+rVV10 in VASP. The learned potential PET-MAD ranked its faces and endings, and with D3 chose the arrangement, and but for magnetic metals and some other magnets set the film's thinning and inner displacements and each slab's far face, which DFT holds as they are. r²SCAN+rVV10 in our DFT code (PAW, 480 eV, dipole correction) relaxed up to 6 Å on each side of the interface, and the same atoms of each slab alone, for up to three pairs of endings. The values are those of the pair with the highest work of separation less the cost of its two cuts, which is the potential's less what the bare slabs gain in DFT. Band edges are those of the unstrained bulk crystals in HSE06, plus any spin–orbit shift from r²SCAN in VASP, lined up by the atoms' potentials in each slab's middle, and followed to the interface along any field there.", "check_against_measurements": {"summary": "The valence offsets were compared with published measurements on 103 pairs, whatever face was measured, and the conduction offsets on 40, many of them derived from measured gaps. They were 0.91 and 0.93 eV off (root mean square). Half of the valence offsets were within 0.38 eV, but 19 missed by over 1 eV, and the worst by 3.9 eV. Sorted afterwards, those with a face that is said to be made neutral by a partly filled plane, or with a warning of a field, did no better than predicting no change, and those with a gap of over 6 eV were about 1.2 eV off. The work and the dipole are unchecked. About a fifth of the library was added after this comparison: most of its magnets, ordered alloys and semimetals, every crystal of over 24 atoms, and those with Pr, Nd or a noble gas.", "properties": {"valence offset": {"bar": "missed, with a mean error in a change of 0.92 eV, against a bar of 0.35 and 1.76 for predicting no change", "least_change_taken_as_resolved": "0.95 eV"}, "conduction offset": {"bar": "missed, with a mean error in a change of 0.70 eV, against a bar of 0.35 and 1.42 for predicting no change", "least_change_taken_as_resolved": "0.95 eV"}}}, "known_limit": "Our DFT code often warns that a k-mesh, which is shifted off Γ, lacks the crystal's symmetry. For 107 bulk crystals with that warning, the HSE06 gaps were within 0.1 eV of VASP's. Its effect on the slabs is untested.", "warnings": ["Only those faces of SrIn₂O₄ that have small cells were tried, so it may have one of lower energy.", "Nothing tests how far the two crystals would react in time, or whether this interface could be grown. Other faces, endings or oxygen contents can give very different values."], "caution": "Some of these results are doubtful; see the notes after them.", "substrate": {"formula": "SrIn2O4", "space_group": "Pnma", "lattice_lengths_A": [9.829, 3.275, 11.516], "face": "(001)", "cells_in_the_ending": 1, "outer_planes_before_relaxing": "O, SrO at 0.7 Å, In₂ at 1.3 Å, O at 1.6 Å", "on_the_relaxed_bare_face": "each element's outermost atom lies at a depth of 0.0 Å for O, 0.7 Å for Sr and 1.0 Å for In", "hse06_gap_eV": 3.49, "r2scan_rvv10_gap_without_spin_orbit_coupling_eV": 2.58, "spin_orbit_coupling_included": true, "bare_ionisation_energy_eV": 6.8, "bare_electron_affinity_eV": 3.31}, "film": {"formula": "Ca4Bi2O", "space_group": "I4/mmm", "lattice_lengths_A": [4.722, 4.722, 16.466], "face": "(001)", "cells_in_the_ending": 1, "outer_planes_before_relaxing": "Ca, Bi at 0.4 Å, Ca₂O at 2.7 Å", "on_the_relaxed_bare_face": "each element's outermost atom lies at a depth of 0.0 Å for Ca, 0.2 Å for Bi and 2.5 Å for O", "note": "The lattice lengths are the unstrained crystal's, and the bare levels the strained film's.", "hse06_gap_eV": 0.92, "r2scan_rvv10_gap_without_spin_orbit_coupling_eV": 1.15, "spin_orbit_coupling_included": true, "bare_ionisation_energy_eV": 3.42, "bare_electron_affinity_eV": 2.49}, "fit": "3 cells of Ca₄Bi₂O(001) on 2 of SrIn₂O₄(001), with [1-10] along [010], in 64.4 Å² and 175 atoms; the film is strained by −1.9% and −1.9% in the plane and +1.2% along its normal", "values": {"valence_offset_eV": 4.21, "conduction_offset_eV": 1.64, "work_of_separation_J_per_m2": 1.03, "shortest_distance_across_A": 2.31, "interface_dipole_eV": 0.82, "alignment": "a broken gap (type III), with the lower conduction edge in SrIn₂O₄ and the higher valence edge in Ca₄Bi₂O"}, "standard_errors": {"valence_offset_eV": 0.2, "conduction_offset_eV": 0.2, "interface_dipole_eV": 0.2}, "definitions": {"valence_offset_eV": "The film's valence edge less the substrate's.", "conduction_offset_eV": "The film's conduction edge less the substrate's.", "work_of_separation_J_per_m2": "The energy to part the interface into two relaxed slabs, with the film still strained.", "shortest_distance_across_A": "The shortest distance between an atom of the substrate and one of the film.", "interface_dipole_eV": "How far joining raises the film's levels against the substrate's, from where a common vacuum level puts them.", "standard_errors": "Rough allowances for tied endings, a field in a slab, charge in r²SCAN's bands or a semimetal's gap on the k-mesh. They aren't statistical, and leave out the method's own error."}, "search": ["the learned potential PET-MAD, with D3's dispersion, relaxed 32 placings, and has a work of separation of 1.20 J/m² for this one", "SrIn₂O₄ ends, before relaxing and in one cell of its face, in O, SrO at 0.7 Å, In₂ at 1.3 Å, O at 1.6 Å", "Ca₄Bi₂O ends, before relaxing and in one cell of its face, in Ca, Bi at 0.4 Å, Ca₂O at 2.7 Å"], "other_endings": [], "bonding": "shortest distance across 2.31 Å (Ca–O, the film's atom first); contacts within 1.17 times their covalent radii and 0.7 Å of both atoms' shortest: Ca–O 6.2 per nm² at 2.31–2.59 Å, Bi–Sr 6.2 per nm² at 3.66–3.90 Å", "structure": {"cell_A": [[-6.55, 0.0, 0.0], [-3.275, -9.829, 0.0], [0.0, 0.0, 60.48]], "symbols": "O O Sr In In O O O O In In Sr O O O O Sr In In O O O O In In Sr O O O O Sr In In O O O O In In Sr O O O O Sr In In O O O O In In Sr O O O O Sr In In O O O O In In Sr O O O O Sr In In O O O O In In Sr O O O O Sr In In O O O O In In Sr O O O O Sr In In O O O O In In Sr O O Ca Bi Ca Ca O Bi Ca Ca Bi Ca Ca O Bi Ca Ca Bi Ca Ca O Bi Ca Ca Bi Ca Ca O Bi Ca Ca Bi Ca Ca O Bi Ca Ca Bi Ca Ca O Bi Ca Ca Bi Ca Ca O Bi Ca Ca Bi Ca Ca O Bi Ca Ca Bi Ca Ca O Bi Ca", "substrate_atoms": 112, "positions_from_the_learned_potential_A": [[-2.45, -0.12, 7.21], [-4.09, -7.0, 7.82], [-5.73, -2.35, 7.95], [-5.73, -5.83, 8.32], [-4.09, -9.11, 8.19], [-4.1, -4.24, 8.41], [-4.09, -1.35, 9.42], [-5.73, -8.67, 9.8], [-5.73, -5.65, 10.42], [-5.73, -0.78, 10.79], [-4.09, -4.21, 10.79], [-4.09, -7.46, 11.26], [-5.73, -2.91, 11.44], [-4.09, -0.24, 12.08], [-4.09, -5.13, 12.78], [-5.73, -7.8, 13.36], [-4.09, -2.51, 13.53], [-4.09, -9.14, 14.01], [-5.73, -5.71, 14.06], [-5.73, -0.79, 14.43], [-5.73, -3.72, 15.05], [-4.09, -6.11, 15.53], [-4.09, -9.04, 16.15], [-4.09, -4.12, 16.51], [-5.73, -0.69, 16.57], [-5.73, -7.31, 17.04], [-4.09, -2.03, 17.21], [-5.73, -4.69, 17.79], [-5.73, -9.61, 18.54], [-4.09, -6.95, 19.12], [-5.73, -2.4, 19.29], [-5.73, -5.6, 19.76], [-4.09, -9.03, 19.82], [-4.09, -4.12, 20.18], [-4.09, -1.19, 20.8], [-5.73, -8.64, 21.29], [-5.73, -5.71, 21.91], [-5.73, -0.8, 22.27], [-4.09, -4.23, 22.33], [-4.09, -7.43, 22.8], [-5.73, -2.88, 22.97], [-4.09, -0.22, 23.55], [-4.09, -5.14, 24.3], [-5.74, -7.82, 24.91], [-4.09, -2.5, 25.1], [-4.1, -9.11, 25.59], [-5.73, -5.73, 25.53], [-5.69, -0.63, 26.07], [-5.8, -3.77, 26.48], [-4.09, -6.2, 26.97], [-4.09, -9.1, 27.85], [-4.09, -4.1, 27.89], [-5.74, -0.77, 28.24], [-5.72, -7.23, 28.56], [-4.1, -2.02, 28.1], [-5.61, -4.82, 29.17], [-5.73, -0.12, 7.21], [-7.37, -7.0, 7.82], [-2.46, -2.35, 7.95], [-2.46, -5.83, 8.32], [-7.37, -9.11, 8.19], [-7.37, -4.24, 8.41], [-0.82, -1.35, 9.42], [-9.01, -8.67, 9.8], [-2.46, -5.65, 10.42], [-2.46, -0.78, 10.79], [-7.37, -4.21, 10.79], [-7.37, -7.46, 11.26], [-2.46, -2.91, 11.44], [-0.82, -0.24, 12.08], [-7.37, -5.13, 12.78], [-9.01, -7.8, 13.36], [-7.37, -2.51, 13.53], [-7.37, -9.14, 14.01], [-2.46, -5.71, 14.06], [-2.46, -0.79, 14.43], [-2.46, -3.72, 15.05], [-7.37, -6.11, 15.53], [-7.37, -9.04, 16.15], [-7.37, -4.12, 16.51], [-2.46, -0.69, 16.57], [-2.46, -7.31, 17.04], [-0.82, -2.03, 17.21], [-2.46, -4.69, 17.79], [-9.01, -9.61, 18.54], [-7.37, -6.95, 19.12], [-2.46, -2.4, 19.29], [-2.46, -5.6, 19.76], [-7.37, -9.03, 19.82], [-7.37, -4.12, 20.18], [-0.82, -1.19, 20.8], [-9.01, -8.64, 21.29], [-2.46, -5.71, 21.91], [-2.46, -0.8, 22.27], [-7.37, -4.23, 22.33], [-7.37, -7.43, 22.8], [-2.46, -2.88, 22.97], [-0.82, -0.22, 23.55], [-7.37, -5.19, 24.29], [-9.0, -7.82, 24.91], [-7.37, -2.49, 25.01], [-7.37, -9.14, 25.44], [-2.45, -5.73, 25.53], [-2.5, -0.63, 26.07], [-2.38, -3.77, 26.48], [-7.37, -6.26, 27.04], [-7.37, -9.14, 28.8], [-7.37, -4.21, 28.02], [-2.45, -0.77, 28.24], [-2.46, -7.23, 28.56], [-0.82, -2.1, 28.73], [-2.57, -4.83, 29.17], [-7.37, -9.0, 53.27], [-4.09, -9.0, 53.11], [-5.73, -0.81, 50.7], [-2.46, -7.36, 50.7], [-7.37, -8.99, 50.78], [-4.09, -8.99, 48.36], [-7.37, -8.99, 47.96], [-4.09, -9.0, 45.12], [-7.37, -8.99, 44.72], [-2.45, -7.36, 42.37], [-5.73, -0.8, 42.37], [-4.09, -8.99, 42.37], [-7.37, -8.99, 40.03], [-4.09, -8.99, 39.63], [-7.37, -9.0, 36.78], [-4.09, -8.99, 36.39], [-5.74, -0.81, 34.08], [-2.47, -7.34, 34.05], [-7.37, -9.0, 34.08], [-4.09, -8.96, 31.44], [-7.36, -9.08, 31.31], [-0.82, -2.44, 53.27], [-4.09, -2.44, 53.11], [-2.46, -4.08, 50.7], [-2.46, -0.8, 50.7], [-0.82, -2.44, 50.78], [-4.09, -2.44, 48.36], [-0.82, -2.44, 47.96], [-4.09, -2.44, 45.12], [-0.82, -2.44, 44.72], [-2.45, -0.8, 42.37], [-2.46, -4.08, 42.37], [-4.09, -2.44, 42.37], [-0.82, -2.44, 40.03], [-4.09, -2.44, 39.63], [-0.82, -2.44, 36.78], [-4.09, -2.44, 36.39], [-2.45, -4.1, 34.1], [-2.44, -0.81, 34.08], [-0.82, -2.44, 34.29], [-4.09, -2.32, 31.8], [-7.36, -2.63, 30.98], [-4.09, -5.72, 53.27], [-7.37, -5.72, 53.11], [-5.73, -7.36, 50.7], [-5.73, -4.08, 50.7], [-4.09, -5.72, 50.78], [-7.37, -5.72, 48.36], [-4.09, -5.72, 47.96], [-7.37, -5.72, 45.12], [-4.09, -5.72, 44.72], [-5.73, -4.08, 42.37], [-5.73, -7.36, 42.37], [-7.37, -5.72, 42.37], [-4.09, -5.72, 40.03], [-7.37, -5.72, 39.63], [-4.09, -5.72, 36.78], [-7.37, -5.72, 36.39], [-5.71, -7.34, 34.05], [-5.73, -4.1, 34.1], [-4.09, -5.72, 34.37], [-7.37, -5.82, 31.8], [-4.09, -5.19, 30.9]], "relaxed_positions_A": [[-2.45, -0.12, 7.21], [-4.09, -7.0, 7.82], [-5.73, -2.35, 7.95], [-5.73, -5.83, 8.32], [-4.09, -9.11, 8.19], [-4.1, -4.24, 8.41], [-4.09, -1.35, 9.42], [-5.73, -8.67, 9.8], [-5.73, -5.65, 10.42], [-5.73, -0.78, 10.79], [-4.09, -4.21, 10.79], [-4.09, -7.46, 11.26], [-5.73, -2.91, 11.44], [-4.09, -0.24, 12.08], [-4.09, -5.13, 12.78], [-5.73, -7.8, 13.36], [-4.09, -2.51, 13.53], [-4.09, -9.14, 14.01], [-5.73, -5.71, 14.06], [-5.73, -0.79, 14.43], [-5.73, -3.72, 15.05], [-4.09, -6.11, 15.53], [-4.09, -9.04, 16.15], [-4.09, -4.12, 16.51], [-5.73, -0.69, 16.57], [-5.73, -7.31, 17.04], [-4.09, -2.03, 17.21], [-5.73, -4.69, 17.79], [-5.73, -9.61, 18.54], [-4.09, -6.95, 19.12], [-5.73, -2.4, 19.29], [-5.73, -5.6, 19.76], [-4.09, -9.03, 19.82], [-4.09, -4.12, 20.18], [-4.09, -1.19, 20.8], [-5.73, -8.64, 21.29], [-5.73, -5.71, 21.91], [-5.73, -0.8, 22.27], [-4.09, -4.23, 22.33], [-4.09, -7.43, 22.8], [-5.73, -2.88, 22.97], [-4.09, -0.22, 23.55], [-4.09, -5.15, 24.28], [-5.74, -7.82, 24.87], [-4.09, -2.49, 25.14], [-4.09, -9.11, 25.6], [-5.74, -5.73, 25.53], [-5.69, -0.63, 26.06], [-5.81, -3.78, 26.47], [-4.09, -6.21, 26.93], [-4.09, -9.11, 27.83], [-4.09, -4.12, 27.89], [-5.73, -0.78, 28.24], [-5.72, -7.26, 28.55], [-4.09, -2.03, 28.02], [-5.61, -4.86, 29.15], [-5.73, -0.12, 7.21], [-7.37, -7.0, 7.82], [-2.46, -2.35, 7.95], [-2.46, -5.83, 8.32], [-7.37, -9.11, 8.19], [-7.37, -4.24, 8.41], [-0.82, -1.35, 9.42], [-9.01, -8.67, 9.8], [-2.46, -5.65, 10.42], [-2.46, -0.78, 10.79], [-7.37, -4.21, 10.79], [-7.37, -7.46, 11.26], [-2.46, -2.91, 11.44], [-0.82, -0.24, 12.08], [-7.37, -5.13, 12.78], [-9.01, -7.8, 13.36], [-7.37, -2.51, 13.53], [-7.37, -9.14, 14.01], [-2.46, -5.71, 14.06], [-2.46, -0.79, 14.43], [-2.46, -3.72, 15.05], [-7.37, -6.11, 15.53], [-7.37, -9.04, 16.15], [-7.37, -4.12, 16.51], [-2.46, -0.69, 16.57], [-2.46, -7.31, 17.04], [-0.82, -2.03, 17.21], [-2.46, -4.69, 17.79], [-9.01, -9.61, 18.54], [-7.37, -6.95, 19.12], [-2.46, -2.4, 19.29], [-2.46, -5.6, 19.76], [-7.37, -9.03, 19.82], [-7.37, -4.12, 20.18], [-0.82, -1.19, 20.8], [-9.01, -8.64, 21.29], [-2.46, -5.71, 21.91], [-2.46, -0.8, 22.27], [-7.37, -4.23, 22.33], [-7.37, -7.43, 22.8], [-2.46, -2.88, 22.97], [-0.82, -0.22, 23.55], [-7.37, -5.19, 24.26], [-9.0, -7.82, 24.87], [-7.37, -2.48, 25.03], [-7.37, -9.14, 25.44], [-2.45, -5.73, 25.53], [-2.49, -0.63, 26.06], [-2.38, -3.78, 26.47], [-7.37, -6.28, 27.01], [-7.37, -9.15, 28.76], [-7.37, -4.23, 28.05], [-2.45, -0.78, 28.25], [-2.47, -7.26, 28.55], [-0.82, -2.11, 28.75], [-2.58, -4.86, 29.15], [-7.37, -8.96, 53.23], [-4.09, -8.95, 53.07], [-5.73, -0.76, 50.66], [-2.46, -7.32, 50.66], [-7.37, -8.95, 50.74], [-4.09, -8.95, 48.32], [-7.37, -8.95, 47.92], [-4.09, -8.96, 45.08], [-7.37, -8.95, 44.68], [-2.45, -7.32, 42.33], [-5.73, -0.76, 42.33], [-4.09, -8.95, 42.33], [-7.37, -8.95, 39.99], [-4.09, -8.95, 39.59], [-7.37, -8.96, 36.75], [-4.09, -8.95, 36.35], [-5.74, -0.78, 34.04], [-2.47, -7.3, 34.02], [-7.37, -8.96, 33.98], [-4.09, -8.9, 31.39], [-7.37, -9.02, 31.35], [-0.82, -2.4, 53.23], [-4.09, -2.4, 53.07], [-2.46, -4.04, 50.66], [-2.46, -0.76, 50.66], [-0.82, -2.4, 50.74], [-4.09, -2.4, 48.32], [-0.82, -2.4, 47.92], [-4.09, -2.4, 45.08], [-0.82, -2.4, 44.68], [-2.45, -0.76, 42.33], [-2.46, -4.04, 42.33], [-4.09, -2.4, 42.33], [-0.82, -2.4, 39.99], [-4.09, -2.4, 39.59], [-0.82, -2.4, 36.75], [-4.09, -2.4, 36.35], [-2.45, -4.05, 34.06], [-2.44, -0.77, 34.04], [-0.82, -2.4, 34.2], [-4.09, -2.28, 31.72], [-7.37, -2.55, 31.01], [-4.09, -5.68, 53.23], [-7.37, -5.68, 53.07], [-5.73, -7.32, 50.66], [-5.73, -4.04, 50.66], [-4.09, -5.68, 50.74], [-7.37, -5.68, 48.32], [-4.09, -5.68, 47.92], [-7.37, -5.68, 45.08], [-4.09, -5.68, 44.68], [-5.73, -4.04, 42.33], [-5.73, -7.32, 42.33], [-7.37, -5.68, 42.33], [-4.09, -5.68, 39.99], [-7.37, -5.68, 39.59], [-4.09, -5.68, 36.75], [-7.37, -5.68, 36.35], [-5.71, -7.3, 34.02], [-5.73, -4.05, 34.06], [-4.09, -5.67, 34.29], [-7.37, -5.77, 31.75], [-4.09, -5.19, 30.92]], "largest_force_eV_per_A": 0.023}, "notes_on_the_results": {"warnings": ["The slab of SrIn₂O₄ carries a field, by which its levels are put 0.25 eV lower at the interface than in its middle. The values are less sure for that.", "The slab of Ca₄Bi₂O carries a field, by which its levels are put 0.22 eV higher at the interface than in its middle. The values are less sure for that.", "In r²SCAN's narrower gaps the two crystals' bands overlap, so charge that passes between them may make the offsets too small."]}, "run_times": ["structure search with the learned potential PET-MAD and D3 (175 atoms): 488 s on 16 vCPUs (AMD EPYC).", "r²SCAN+rVV10 potentials and edges of a bulk crystal in our DFT code, 2 runs (7 to 28 atoms): 9 to 10 s each on 16 vCPUs (AMD EPYC, Intel Xeon).", "HSE06 band edges of a bulk crystal in our DFT code (28 atoms): 8 s on 60 vCPUs (AMD EPYC).", "HSE06 band edges of a bulk crystal in our DFT code (7 atoms): 7 s on 16 vCPUs (AMD EPYC).", "r²SCAN+rVV10 relaxation of a slab in our DFT code, 3 runs (63 to 175 atoms): 112 to 798 s each on 16 vCPUs (AMD EPYC, Intel Xeon).", "r²SCAN+rVV10 single point of a slab in our DFT code, 3 runs (63 to 175 atoms): 57 to 323 s each on 16 vCPUs (Intel Xeon)."]}